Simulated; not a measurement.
{"formula": "Hf2Mn2Ga", "space_group": "P4/mbm", "property": "plasma frequency and Fermi velocity", "method": {"name": "r²SCAN", "program": "The DFT code and BoltzTraP2 26.3.1", "known_error": "In our tests on 28 metals, its plasma frequencies missed the measured ones by 13% in the median and were mostly too high, most of all in the magnets Fe and FeSn, at 1.7 and 2.6 times the measured."}, "notes": ["BoltzTraP2 interpolated the bands from 792 irreducible k-points. The sums over the Fermi surface are at 300 K, without spin–orbit coupling. The plasma frequency is Drude's, unscreened. All electrons are taken to have one mean free path λ, which isn't calculated. Correlations that make electrons heavier are left out.", "These are the figures of the magnetic order that is given, and can change much with that order.", "The remaining notes are on the crystal's structure and ground state.", "r²SCAN can give a metal moments that are too large, or that the real one lacks, and can choose the wrong order.", "r²SCAN's large moments on Mn made several metals' volumes over 5% too large in our tests."], "values": {"plasma_frequency_eV": 3.95, "rms_fermi_velocity_1e5_m_per_s": 4.1, "resistivity_times_mean_free_path_1e-16_ohm_m2": 14.1, "lowest_plasma_frequency_eV": 3.25, "highest_plasma_frequency_eV": 5.07, "resistivity_times_mean_free_path_along_best_axis_1e-16_ohm_m2": 9.05, "resistivity_times_mean_free_path_along_worst_axis_1e-16_ohm_m2": 19.6, "spin_polarisation_of_current_percent": 50}, "structure": {"cell": {"a": 6.827, "c": 3.689}, "sites": [["Hf", "4g", 0.17, 0.67, 0], ["Mn", "4h", 0.3697, 0.8697, 0.5], ["Ga", "2b", 0, 0, 0.5]], "relaxed_in": "r²SCAN", "starting_structure": "a guess, made by putting other elements into a known structure and scaling its cell"}, "ground_state": {"method": "r²SCAN", "program": "dft", "energy_above_hull_meV_per_atom": 184, "magnetic_order": "ferromagnetic"}, "notes_on_the_results": {"notes": ["The plasma frequency is 3.25 eV in the ab plane and 5.07 along c, with a root mean square of 3.95.", "The resistivity times λ is 19.6 × 10⁻¹⁶ Ω m² in the ab plane and 9.05 along c, with a harmonic mean of 14.1.", "The mean plasma frequency is 3.42 eV for the majority spin and 1.98 eV for the minority spin, which add in squares. In these sums the two spins have 0.35 and 0.27 states per eV and atom, with root-mean-square velocities of 4.71 and 3.12 × 10⁵ m/s. With one relaxation time, the current's spin polarisation is 50%, in favour of the majority spin."]}, "run_times": {"this_property": ["r²SCAN single point with band energies, 8 runs (10 atoms, 504 k-points, spin-polarised): from 23 s (bands at 320 k-points) to 55 s (bands at 396 k-points) on 16 vCPUs, summing to 4.7 min.", "BoltzTraP2, band interpolation and Boltzmann transport, 4 runs (10 atoms): from 7 s (15 bands, 130 irreducible k-points) to 11 s (16 bands, 792 irreducible k-points) on 4 vCPUs (AMD EPYC), summing to 35 s.", "Together these used 78 vCPU-minutes."]}}